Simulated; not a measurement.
{"series": "Adsorption of NHx on Ru(0001), with a quarter layer of O in hcp hollows (2×2)", "what_changes": "the number of H", "about": "These values are gathered from the members' own records, and the series may have further members that aren't given here. A pair of members is compared in the methods that have both. The methods disagree on it if two put it in opposite orders, each by more than any stated margin, and it's otherwise too close to tell if one is within that margin. Signs are counted likewise. A percentage is null where the mean size is within the margin. Agreement between methods doesn't show that they're right.", "quantities": [{"quantity": "adsorption energy, in eV", "methods_and_checks": ["Plane-wave PAW DFT, with one adsorbate in a periodic slab's cell. A learned potential proposed the poses, r²SCAN+rVV10 relaxed the best, and the other functionals took its lowest structure, which they relaxed again on metals and left as it was elsewhere, so another form may be lower in them. Each value is for the lowest structure found in which the adsorbate stays whole, counted from the clean slab and the free adsorbate, and is negative for binding. A member that reacted in every start, or in effect in its lowest structure, is missing. Reactions weren't searched for and no barrier was calculated, so a member with no remark on a lower product may be only metastable too. Members can also differ in their cell, as each one's coverage shows, and unlike surfaces in their slab's thickness and in how fully they're ended."], "members": [{"member": "N", "note": "1.0 per nm²; N bonded to the surface's Ru at 1.87 Å; its class is unchecked against measurements", "r²SCAN+rVV10": -5.31, "rev-vdW-DF2": -5.65, "vdW-DF2": -5.07, "RPBE": -5.13}, {"member": "NH", "note": "1.0 per nm²; N bonded to the surface's Ru at 1.99 Å; its class is unchecked against measurements", "r²SCAN+rVV10": -4.72, "rev-vdW-DF2": -4.9, "vdW-DF2": -4.07, "RPBE": -4.18}, {"member": "NH2", "note": "1.0 per nm²; N bonded to the surface's Ru at 2.07 Å; its class is unchecked against measurements", "r²SCAN+rVV10": -3.06, "rev-vdW-DF2": -3.14, "vdW-DF2": -2.53, "RPBE": -2.41}, {"member": "NH3", "note": "1.0 per nm²; N bonded to the surface's Ru at 2.18 Å; its class is unchecked against measurements", "r²SCAN+rVV10": -1.65, "rev-vdW-DF2": -1.51, "vdW-DF2": -1.2, "RPBE": -0.92}], "agreement": {"margin": 0.05, "all methods": {"on_each_member's_sign": {"agree": 4, "disagree": 0}, "on_each_pair's_order": {"agree": 6, "disagree": 0}}, "rev-vdW-DF2 against r²SCAN+rVV10": {"on_each_member's_sign": {"agree": 4, "disagree": 0}, "on_each_pair's_order": {"agree": 6, "disagree": 0}, "mean_difference": -0.115, "mean_absolute_difference_as_percent_of_the_mean_size": 5.0, "mean_absolute_difference_in_changes_between_members_as_percent_of_their_mean_size": 12.2}, "vdW-DF2 against r²SCAN+rVV10": {"on_each_member's_sign": {"agree": 4, "disagree": 0}, "on_each_pair's_order": {"agree": 6, "disagree": 0}, "mean_difference": 0.467, "mean_absolute_difference_as_percent_of_the_mean_size": 12.7, "mean_absolute_difference_in_changes_between_members_as_percent_of_their_mean_size": 10.4}, "RPBE against r²SCAN+rVV10": {"on_each_member's_sign": {"agree": 4, "disagree": 0}, "on_each_pair's_order": {"agree": 6, "disagree": 0}, "mean_difference": 0.525, "mean_absolute_difference_as_percent_of_the_mean_size": 14.2, "mean_absolute_difference_in_changes_between_members_as_percent_of_their_mean_size": 13.9}}}]}